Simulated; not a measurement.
{"film": "amorphous In–Ga–Zn oxide (In:Ga:Zn = 1:2:1)", "defect": "an oxygen vacancy", "series": "Oxygen vacancies in amorphous In–Ga–Zn oxide (In:Ga:Zn = 1:2:1), from site to site", "method": "Plane-wave PAW DFT in our DFT code, at the one k-point (¼, ¼, ¼) and at the film's own fixed lattice. r²SCAN found the structures, with the middle of a smooth cutoff at 330 eV in the searches and then at 540 eV. HSE06, DD-PBE0 and HISS are single points at those structures, at 510 eV. DD-PBE0 has 1/ε∞ = 0.287 of exact exchange, by the film's calculated ε∞, and HISS is a double range-separated hybrid. An even number of electrons was relaxed without spin, and then tested for a lower magnetic state in r²SCAN, but in the hybrids only at saddles with a narrow gap. \"HSE06, relaxed\" is no single point, but has each structure converged again in HSE06. At each charge DFT relaxed starting structures about the site, and for a full shell that stayed there a learned potential proposed more. The lowest form at the site was taken, which needn't be the lowest in the cell. Where hops were searched, it then settled, step by step, into any lower minimum that it reaches with its electrons kept, either over less than 0.2 eV or, if that minimum is no hop away, by a way no higher than its lowest hop. Values are for the settled form unless they say otherwise. A vacancy lies at that O site of the perfect film which is left over when all O are matched to those by the least movement, so it can move while trapped electrons stay on some of the same metals. An ionised one often settles at another site, and its main level then includes that move. Annealing, which wasn't done, would let an ionised one find lower sites and the glass close up further about it, and so raise its levels. A hop moves an O or H by over 1.5 Å to another site, or changes what an H is bonded to. It keeps any trapped electrons at every minimum and saddle on its way, and in r²SCAN has a barrier back of at least 0.15 eV. Its barrier is r²SCAN's highest saddle over the start, with no zero-point energy or correction for images. Where it has several, those within 0.1 eV of that one were tested too, and some lower ones, as where its prefactor is large. Its rate adds the waiting time over any of them that lengthens the wait by a quarter or more in some method. An untested one may still be the slowest. A rate is along that one way, and counts no time in any minimum but the start. A hop's end may fall further. A single hop may be undone, so these aren't the activation energies of diffusion. Climbing-image nudged elastic bands (NEBs) ran towards the likeliest neighbouring minima. A saddle was sought at each hump, and any that converged was relaxed down both sides, until saddles, or NEBs with no hump, joined the two ends, or a few rounds had run. The lowest hops found are given, with each sort of end in turn. Rates are from harmonic transition-state theory with quantum modes and no thermal expansion, times Skodje and Truhlar's tunnelling factor for a parabolic barrier. A prefactor is one saddle's rate divided by exp(−barrier/kT), so it includes the zero-point energy, which the barrier leaves out. Every method's rate has r²SCAN's prefactor, in which any other mode within 15 cm⁻¹ of zero counts as 15. The modes are the whole cell's, at the lower cutoff. Structures and charges are r²SCAN's. In, Ga and Zn count as bonded to O within 2.65, 2.35 and 2.5 Å, and to H within 2.45, 2.2 and 2.25. A bond to O is broken or made if it passes that by 0.15 Å on both sides. Coordinates are in Å from the O, the vacant site, the H or the middle of two H.", "film's_making": "The film is modelled by 8 cubic, periodic and stoichiometric cells of 171 atoms, with no surface and no hydrogen of their own. A learned potential cooled each from a melt, at 10 K/ps from 1,900 to 700 K, at no pressure. r²SCAN relaxed the cells to zero pressure, though a cube keeps a shear stress of about 1 GPa, and aged them: it put a vacancy (neutral, and +2) or a proton at each O, or a hydride beside each metal atom, relaxed, undid that and relaxed again, and kept any form that was over 0.04 eV lower with no O–O or metal–metal bond. A wider search can still find lower ones. A sputtered or ALD film isn't made so, and its structure may differ.", "known_errors": "At 34 sites r²SCAN's search was repeated with twice the effort and another seed. Of their 50 lowest barriers, 37 stayed within 0.05 eV. The rest moved by a median of 24%, and three several-fold, mostly as the defect began in another form. At the full cutoff and with opposite finite differences, 12 hops' r²SCAN prefactors moved by 0.08 of a decade (root mean square; 20%), but the harmonic approximation itself wasn't tested. Converged again in cells eight times as large, in r²SCAN at the lower cutoff, 61 barriers moved by 0.10 eV (root mean square; 12% of their mean), and most where the defect rearranges the film widely. Nine more had saddles whose filled level lay over r²SCAN's conduction edge or within 0.3 eV of it, and at least four of those ionised. Even with their electrons kept at the defect, the nine fell by 25% on average (17% in HSE06 at those structures), and two by over 75%. At the same structures, 31 r²SCAN barriers differed in VASP by 0.05 eV (root mean square; 6%). Against the RPA at the same structures, 36 barriers of defects with H were on average 12% lower in r²SCAN, and 7 to 8% in HSE06 and DD-PBE0, while HISS's scattered by 12%. For 24 of bare vacancies, the root mean square difference was 5% in HSE06 and DD-PBE0, 10% in r²SCAN and 14% in HISS. ", "lab_check": "We found no measured barrier or rate that is known to be this defect's, so these values are unchecked. Models of films' anneals and transistors' drift that were built on like calculations have missed their tests against measurements.", "cell": {"atoms": "In18 Ga36 Zn18 O99", "side_Å": 13.02, "film's_density_g/cm³": 5.66}, "site": "cell 6, site 161 (InGaZn), an O that was chosen at random, apart from its cell's others", "charges": [{"charge": "+2", "start": {"vacant_O_site_in_the_perfect_film": {"its_metals_(and_how_many_O_each_has)": "Ga at 1.85 Å (5 O), Zn at 1.94 Å (4 O), In at 2.27 Å (5 O)", "Bader_charge_e": -1.31, "electron's_potential_energy_over_the_mean_at_O_eV": 0.33}}, "search": "13 relaxations at neighbouring places, 22 NEBs and 23 saddles", "hops": [{"hop": "the vacancy moves", "saddles_on_the_way": 2, "film's_change": {"furthest_move": "O by 1.85 Å", "move_over_0.5_Å": "2 O, 1 In and 1 Zn", "bonds_broken": "2 Zn–O", "bonds_made": "1 In–O and 3 Zn–O"}, "saddle": {"its_unstable_mode_moves_most": "O", "moving_O's_metals": "Ga at 1.78 Å (4 O), Zn at 1.79 Å (3 O)", "atoms_within_3.5_Å_of_the_moving_O_xyz": "O 0.00 0.00 0.00; Ga -0.67 1.64 -0.15; Zn -0.72 -1.63 0.11; Ga 2.57 0.40 0.94; O 2.55 -1.05 -0.28; O 1.71 1.99 0.92; O -1.15 2.08 1.60; Zn -0.88 0.47 2.74; O 0.32 2.83 -1.16; O 0.55 -3.03 0.31; O -2.20 1.95 -1.27; O -2.46 -2.26 0.41; O 2.32 -0.39 2.57", "imaginary_wavenumber_cm⁻¹": 109}, "end": {"metals_about_the_emptied_site": "GaZn2"}, "end_over_the_start_eV": {"r²SCAN": -0.15, "HSE06": -0.08, "DD-PBE0": -0.02, "HISS": 0.15}, "barrier_eV": {"r²SCAN": 0.29, "HSE06": 0.3, "DD-PBE0": 0.31, "HISS": 0.34, "HSE06, relaxed": 0.3}, "barrier's_range_across_methods": {"eV": 0.05, "percent_of_their_mean": 16}, "zero-point_change_eV": -0.02, "rates": {"100 °C": {"prefactor_THz": 22.0, "log10_of_the_rate_per_second": {"r²SCAN": 9.4, "HSE06": 9.2, "DD-PBE0": 9.1, "HISS": 8.7, "HSE06, relaxed": 9.2}, "range_in_decades": 0.7}, "250 °C": {"prefactor_THz": 21.0, "log10_of_the_rate_per_second": {"r²SCAN": 10.5, "HSE06": 10.4, "DD-PBE0": 10.3, "HISS": 10.0, "HSE06, relaxed": 10.4}, "range_in_decades": 0.5}, "400 °C": {"prefactor_THz": 21.0, "log10_of_the_rate_per_second": {"r²SCAN": 11.1, "HSE06": 11.0, "DD-PBE0": 11.0, "HISS": 10.8, "HSE06, relaxed": 11.0}, "range_in_decades": 0.4}}, "notes": ["At the end, relaxing in HSE06 led to another structure, with a move of 0.7 Å, so that has no value."]}, {"hop": "the vacancy moves", "saddles_on_the_way": 1, "film's_change": {"furthest_move": "O by 2.37 Å", "move_over_0.5_Å": "3 O and 2 Ga", "bonds_broken": "1 In–O and 1 Ga–O", "bonds_made": "1 Ga–O and 2 Zn–O"}, "saddle": {"its_unstable_mode_moves_most": "O", "moving_O's_metals": "Ga at 1.78 Å (5 O), Ga at 1.82 Å (4 O)", "atoms_within_3.5_Å_of_the_moving_O_xyz": "O 0.00 0.00 0.00; Ga -0.73 -0.43 -1.57; Ga 1.17 0.74 1.18; O -2.25 -1.32 -0.65; O 0.73 0.57 -2.65; O 2.07 1.91 0.05; O 1.73 -0.71 2.17; O 0.12 1.76 2.29; Zn 1.12 -2.29 1.41; In 0.94 2.47 -1.56; O -2.04 0.95 -2.22; In -3.09 0.59 -0.27; Zn -1.05 3.03 1.27; O -0.61 -3.02 1.62", "imaginary_wavenumber_cm⁻¹": 145}, "end": {"metals_about_the_emptied_site": "In2Ga2"}, "end_over_the_start_eV": {"r²SCAN": -0.61, "HSE06": -0.67, "DD-PBE0": -0.63, "HISS": -0.59, "HSE06, relaxed": -0.67}, "barrier_eV": {"r²SCAN": 0.43, "HSE06": 0.42, "DD-PBE0": 0.43, "HISS": 0.43, "HSE06, relaxed": 0.42}, "barrier's_range_across_methods": {"eV": 0.01, "percent_of_their_mean": 2}, "zero-point_change_eV": -0.01, "rates": {"100 °C": {"prefactor_THz": 3.2, "log10_of_the_rate_per_second": {"r²SCAN": 6.7, "HSE06": 6.8, "DD-PBE0": 6.7, "HISS": 6.7, "HSE06, relaxed": 6.8}, "range_in_decades": 0.1}, "250 °C": {"prefactor_THz": 3.2, "log10_of_the_rate_per_second": {"r²SCAN": 8.4, "HSE06": 8.4, "DD-PBE0": 8.4, "HISS": 8.3, "HSE06, relaxed": 8.4}, "range_in_decades": 0.1}, "400 °C": {"prefactor_THz": 3.1, "log10_of_the_rate_per_second": {"r²SCAN": 9.3, "HSE06": 9.3, "DD-PBE0": 9.3, "HISS": 9.3, "HSE06, relaxed": 9.3}, "range_in_decades": 0.1}}}, {"hop": "the vacancy moves", "saddles_on_the_way": 1, "film's_change": {"furthest_move": "O by 2.68 Å", "move_over_0.5_Å": "2 O, 2 Ga and 1 Zn", "bonds_broken": "2 In–O, 1 Ga–O and 2 Zn–O", "bonds_made": "1 In–O and 2 Zn–O"}, "saddle": {"its_unstable_mode_moves_most": "O", "moving_O's_metals": "Ga at 1.79 Å (4 O), Ga at 1.83 Å (4 O)", "atoms_within_3.5_Å_of_the_moving_O_xyz": "O 0.00 0.00 0.00; Ga -1.71 -0.30 0.44; Ga 1.09 -0.04 -1.46; O -1.70 1.28 1.58; O 2.72 -0.03 -0.51; O -2.33 -1.14 -1.17; In -0.43 2.97 0.64; O 0.91 -1.60 -2.48; O 1.14 1.38 -2.57; O 0.79 2.23 2.10; Ga -0.41 1.17 3.02; Zn -2.63 0.63 -2.16", "imaginary_wavenumber_cm⁻¹": 100}, "end": {"metals_about_the_emptied_site": "InGaZn"}, "end_over_the_start_eV": {"r²SCAN": -0.43, "HSE06": -0.53, "DD-PBE0": -0.53, "HISS": -0.59, "HSE06, relaxed": -0.53}, "barrier_eV": {"r²SCAN": 0.75, "HSE06": 0.82, "DD-PBE0": 0.86, "HISS": 0.96, "HSE06, relaxed": 0.81}, "barrier's_range_across_methods": {"eV": 0.2, "percent_of_their_mean": 24}, "zero-point_change_eV": -0.02, "rates": {"100 °C": {"prefactor_THz": 13.0, "log10_of_the_rate_per_second": {"r²SCAN": 2.9, "HSE06": 2.0, "DD-PBE0": 1.5, "HISS": 0.2, "HSE06, relaxed": 2.2}, "range_in_decades": 2.7}, "250 °C": {"prefactor_THz": 12.0, "log10_of_the_rate_per_second": {"r²SCAN": 5.8, "HSE06": 5.2, "DD-PBE0": 4.8, "HISS": 3.9, "HSE06, relaxed": 5.3}, "range_in_decades": 1.9}, "400 °C": {"prefactor_THz": 12.0, "log10_of_the_rate_per_second": {"r²SCAN": 7.4, "HSE06": 6.9, "DD-PBE0": 6.6, "HISS": 5.9, "HSE06, relaxed": 7.0}, "range_in_decades": 1.5}}}]}, {"charge": "0", "start": {"vacant_O_site_in_the_perfect_film": {"its_metals_(and_how_many_O_each_has)": "Ga at 1.85 Å (5 O), Zn at 1.94 Å (4 O), In at 2.27 Å (5 O)", "Bader_charge_e": -1.31, "electron's_potential_energy_over_the_mean_at_O_eV": 0.33}, "trapped_electrons": {"of_the_highest_filled_level": "Ga with 3 O has 26% (and gains 0.89 e), Zn with 3 O has 18% (and gains 0.32 e)", "closest_of_those_metals": "Ga–Zn at 2.51 Å, against 3.11 in the perfect film"}}, "search": "14 relaxations at neighbouring places, 19 NEBs and 21 saddles", "ionising": "It can give electrons to the conduction band. In r²SCAN the lowest such way found has its top 1.15 eV over the start. That is only an upper bound, and has no rate, since the band lies well over its true edge at this k-point. That way is lower than any hop that was found at this charge, so in r²SCAN it would probably ionise first.", "hops": [{"hop": "the vacancy moves", "saddles_on_the_way": 2, "film's_change": {"furthest_move": "O by 3.01 Å", "move_over_0.5_Å": "3 O, 1 Zn and 1 In", "bonds_broken": "1 In–O, 1 Ga–O and 4 Zn–O", "bonds_made": "3 Ga–O and 4 Zn–O"}, "saddle": {"its_unstable_mode_moves_most": "O", "moving_O's_metals": "Ga at 1.99 Å (4 O), In at 2.14 Å (4 O), Zn at 2.14 Å (4 O)", "atoms_within_3.5_Å_of_the_moving_O_xyz": "O 0.00 0.00 0.00; Ga 0.20 -0.90 -1.76; In 2.04 0.62 0.23; Zn -0.94 0.12 1.92; Ga -2.28 1.55 -0.08; O 1.59 2.29 -1.06; O -1.47 -1.57 -2.07; O -0.04 0.56 -2.94; O 0.19 -1.14 2.94; Ga 0.16 2.27 -2.27; O 2.14 0.82 2.35", "imaginary_wavenumber_cm⁻¹": 253}, "end": {"trapped_electrons": {"of_the_highest_filled_level": "Ga with 3 O has 16% (and gains 0.65 e), In with 4 O has 15% (and gains 0.54 e)", "closest_of_those_metals": "Ga–In at 2.79 Å, against 3.41 in the perfect film"}, "metals_about_the_emptied_site": "InGaZn"}, "end_over_the_start_eV": {"r²SCAN": 0.56, "HSE06": 0.55, "DD-PBE0": 0.57, "HISS": 0.7, "HSE06, relaxed": 0.55}, "barrier_eV": {"r²SCAN": 2.33, "HSE06": 2.57, "DD-PBE0": 2.75, "HISS": 3.19, "HSE06, relaxed": 2.56}, "barrier's_range_across_methods": {"eV": 0.86, "percent_of_their_mean": 32}, "zero-point_change_eV": -0.09, "rates": {"100 °C": {"prefactor_THz": 120.0, "log10_of_the_rate_per_second": {"r²SCAN": -17.4, "HSE06": -20.6, "DD-PBE0": -23.1, "HISS": -29.0, "HSE06, relaxed": -20.5}, "range_in_decades": 11.6}, "250 °C": {"prefactor_THz": 85.0, "log10_of_the_rate_per_second": {"r²SCAN": -8.5, "HSE06": -10.8, "DD-PBE0": -12.6, "HISS": -16.8, "HSE06, relaxed": -10.7}, "range_in_decades": 8.2}, "400 °C": {"prefactor_THz": 73.0, "log10_of_the_rate_per_second": {"r²SCAN": -3.6, "HSE06": -5.4, "DD-PBE0": -6.8, "HISS": -10.0, "HSE06, relaxed": -5.3}, "range_in_decades": 6.4}}, "notes": ["At the saddle, in DD-PBE0 and HISS, two electrons are unpaired, though the structure was found without spin."]}]}], "note_on_the_runs": "A run of rough relaxations has up to four, with the time of all and the steps of the longest.", "run_times": ["rough r²SCAN relaxations of a search, in our DFT code, 8 runs (170 atoms): 117 to 526 s each on 8 vCPUs (AMD EPYC).", "rough r²SCAN bands, with their saddles and descents, in our DFT code, 41 runs (170 atoms): 246 to 1,905 s each on 8 vCPUs (AMD EPYC, Intel Xeon).", "r²SCAN saddle search and single point, in our DFT code, 5 runs (170 atoms): 301 to 637 s each on 8 vCPUs (AMD EPYC).", "single points in HSE06, DD-PBE0, HISS, with the search for lower states, in our DFT code, 8 runs (170 atoms): 36 to 304 s each on one H200.", "HSE06 saddle search and single point, in our DFT code, 4 runs (170 atoms): 26 to 37 s each on one H200.", "r²SCAN relaxation and single point, in our DFT code, 4 runs (170 atoms): 240 to 295 s each on 8 vCPUs (AMD EPYC, Intel Xeon).", "HSE06 relaxation and single point, in our DFT code, 4 runs (170 atoms): 20 to 28 s each on one H200.", "the whole cell's rough r²SCAN force constants, by finite differences, in our DFT code, 6 runs (170 atoms): 164 to 213 s each on one H200."]}